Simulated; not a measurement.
{"material": "amorphous Si₆₂Sc₂₂Al₁₁Ta₅ oxide", "family": "silicate, aluminate and oxynitride glasses", "design": {"Al": 11, "Mg": 0, "Sr": 0, "La": 0, "Y": 0, "Sc": 22, "Ta": 5, "Ti": 0, "nitrogen": 0}, "nominal_atomic_percent": {"Si": 21.68, "Sc": 7.69, "Al": 3.85, "Ta": 1.75, "O": 65.03}, "method": "One small cell of this glass, which a learned potential quenched from the melt. r²SCAN in the DFT code relaxed the atoms without spin, in a cell whose volume the potential had set, and HSE06 was run on the result. A gap lies between a cell's highest filled and lowest empty levels at Γ, so tail and defect states count. The formation energy is from the elements' crystals and O₂ and N₂ molecules, with no correction. The quench is many orders of magnitude faster than any real melt's, and the glass has no hydrogen or pores, so a deposited film may be denser or lighter. This composition may crystallise or unmix when it is really melted.", "check_against_measurements": "None of these values has been checked against measurements.", "atoms_in_the_cell": {"Al": 3, "O": 51, "Sc": 5, "Si": 17, "Ta": 2}, "shows_crystalline_order": false, "formation_energy_ev_per_atom": -3.088, "r2scan_gap_ev": 4.728, "hse06_gap_ev": 6.026, "relaxation": {"converged": true, "steps": 8, "energy_change_ev": -0.088, "largest_force_left_ev_per_angstrom": 0.02}, "structure_from_the_learned_potential": {"cubic_cell_side_angstrom": 10.362, "positions_angstrom": {"Al": [[8.539, 8.953, 1.133], [8.466, 3.059, 0.712], [5.193, 2.362, 6.899]], "O": [[9.765, 10.163, 1.159], [7.4, 9.206, 2.359], [6.15, 3.882, 6.761], [1.181, 0.546, 6.083], [9.212, 7.314, 1.015], [10.054, 2.523, 1.277], [9.681, 1.195, 7.753], [8.628, 5.596, 5.553], [6.088, 7.375, 0.097], [8.282, 2.774, 9.322], [7.357, 7.488, 4.312], [8.621, 5.572, 2.941], [3.931, 10.296, 9.676], [7.671, 6.756, 8.444], [5.345, 1.508, 5.436], [5.14, 1.13, 2.763], [7.237, 2.441, 1.728], [3.113, 4.035, 9.95], [1.316, 3.87, 6.019], [5.413, 1.443, 8.355], [6.401, 5.046, 4.348], [5.198, 6.331, 6.379], [0.067, 6.22, 7.862], [1.19, 8.944, 4.467], [2.857, 5.557, 7.162], [8.216, 8.863, 9.751], [5.345, 7.541, 2.617], [4.836, 2.655, 0.665], [4.006, 4.236, 5.259], [2.019, 9.695, 1.576], [0.411, 9.052, 7.977], [0.7, 6.38, 4.937], [0.602, 3.196, 8.993], [1.244, 7.884, 10.284], [3.442, 8.069, 7.608], [0.947, 1.046, 3.543], [3.582, 7.741, 0.674], [0.46, 5.298, 1.353], [6.055, 9.157, 8.52], [9.126, 3.836, 7.241], [3.134, 7.242, 5.076], [8.426, 4.825, 0.443], [3.493, 2.864, 7.341], [4.709, 5.394, 1.253], [5.667, 9.495, 4.35], [6.232, 0.451, 0.342], [2.108, 1.904, 0.736], [1.907, 7.25, 2.67], [1.829, 0.613, 8.585], [3.28, 0.255, 4.442], [5.728, 4.503, 9.363]], "Sc": [[2.5, 9.011, 8.999], [9.873, 7.646, 9.165], [1.239, 3.781, 0.401], [3.213, 1.919, 9.315], [7.407, 4.693, 8.458]], "Si": [[4.64, 4.217, 0.128], [7.765, 5.943, 4.241], [1.704, 0.103, 4.643], [2.864, 4.085, 6.453], [6.937, 7.977, 9.219], [0.622, 0.249, 7.559], [6.447, 8.466, 3.396], [5.471, 4.894, 5.649], [1.736, 7.437, 4.286], [2.105, 8.099, 1.311], [4.948, 6.999, 1.168], [4.874, 0.542, 4.264], [5.893, 1.642, 1.433], [9.591, 2.705, 8.334], [3.66, 6.878, 6.578], [5.49, 0.117, 9.285], [9.296, 5.761, 1.476]], "Ta": [[10.321, 5.255, 6.335], [0.8, 0.895, 1.678]]}}, "structure_relaxed_by_dft": {"cubic_cell_side_angstrom": 10.362, "positions_angstrom": {"Al": [[8.543, 8.964, 1.126], [8.473, 3.063, 0.736], [5.179, 2.358, 6.884]], "O": [[9.757, 10.19, 1.095], [7.385, 9.201, 2.343], [6.135, 3.888, 6.771], [1.166, 0.527, 6.064], [9.229, 7.322, 1.016], [10.071, 2.539, 1.295], [9.691, 1.2, 7.766], [8.635, 5.615, 5.573], [6.108, 7.377, 0.129], [8.296, 2.778, 9.342], [7.38, 7.503, 4.324], [8.622, 5.581, 2.944], [3.92, 10.318, 9.679], [7.663, 6.744, 8.468], [5.323, 1.509, 5.416], [5.143, 1.105, 2.755], [7.254, 2.427, 1.749], [3.126, 4.026, 9.931], [1.311, 3.857, 6.023], [5.413, 1.444, 8.343], [6.416, 5.044, 4.353], [5.188, 6.337, 6.353], [0.08, 6.225, 7.862], [1.169, 8.931, 4.427], [2.828, 5.575, 7.12], [8.23, 8.854, 9.732], [5.366, 7.509, 2.65], [4.845, 2.673, 0.697], [4.008, 4.23, 5.259], [1.964, 9.674, 1.609], [0.404, 9.053, 7.969], [0.736, 6.374, 4.955], [0.621, 3.178, 9.012], [1.279, 7.878, 10.264], [3.444, 8.079, 7.586], [0.933, 1.052, 3.539], [3.599, 7.775, 0.703], [0.449, 5.278, 1.361], [6.033, 9.145, 8.552], [9.151, 3.856, 7.276], [3.149, 7.284, 5.054], [8.417, 4.831, 0.45], [3.479, 2.869, 7.338], [4.677, 5.404, 1.253], [5.66, 9.482, 4.364], [6.23, 0.479, 0.327], [2.1, 1.867, 0.707], [1.916, 7.217, 2.66], [1.842, 0.596, 8.536], [3.269, 0.23, 4.424], [5.74, 4.51, 9.401]], "Sc": [[2.523, 9.015, 8.983], [9.896, 7.663, 9.156], [1.25, 3.779, 0.414], [3.158, 1.915, 9.296], [7.401, 4.685, 8.504]], "Si": [[4.63, 4.213, 0.146], [7.77, 5.947, 4.253], [1.686, 0.086, 4.618], [2.856, 4.088, 6.442], [6.94, 7.974, 9.235], [0.61, 0.246, 7.54], [6.454, 8.464, 3.406], [5.468, 4.891, 5.643], [1.743, 7.432, 4.268], [2.105, 8.092, 1.315], [4.953, 7.002, 1.19], [4.863, 0.527, 4.251], [5.903, 1.649, 1.444], [9.599, 2.708, 8.348], [3.654, 6.889, 6.553], [5.483, 0.128, 9.286], [9.292, 5.769, 1.475]], "Ta": [[10.33, 5.259, 6.333], [0.782, 0.898, 1.675]]}}, "run_times": ["a learned potential's quench at 7 K/ps in LAMMPS, 4 melts to a run, 4 runs (398 to 403 atoms): 3,270 to 4,463 s each on 4 vCPUs (AMD EPYC).", "a learned potential's quench of 6 small cells in LAMMPS (80 atoms): 206 s on 4 vCPUs (AMD EPYC).", "r²SCAN relaxation, 6 runs (77 to 83 atoms): 21 to 101 s each on 16 vCPUs (AMD EPYC, Intel Xeon).", "r²SCAN single point, 6 runs (77 to 83 atoms): 4 to 25 s each on 16 vCPUs (AMD EPYC, Intel Xeon).", "HSE06 single point, 6 runs (77 to 83 atoms): 15 to 41 s each on 16 vCPUs (AMD EPYC, Intel Xeon)."]}